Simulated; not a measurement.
{"series": "On metals with an adatom, a metal atom takes 5 CO", "what_changes": "the surface", "about": "These values are gathered from the members' own records, and the series may have further members that aren't given here. A pair of members is compared in the methods that have both. The methods disagree on it if two put it in opposite orders, each by more than any stated margin, and it's otherwise too close to tell if one is within that margin. Signs are counted likewise. A percentage is null where the mean size is within the margin. Agreement between methods doesn't show that they're right.", "quantities": [{"quantity": "the energy to take up the last ligand, in eV", "methods_and_checks": ["A model of a step in thermal atomic layer etching. Materials and reagents are varied systematically, so this pair needn't be a known or workable etch. Each value is the energy of its equation's right side less the left, so a large positive one is a very unfavourable step. What isn't in square brackets is a gas. Each gas is the one written molecule, though some would condense or form dimers, as those of Al and Ga do strongly. Plane-wave PAW DFT, with no zero-point terms. Learned potentials proposed the structures, r²SCAN+rVV10 converged them, and any other method is a single point on those. RPBE has no dispersion term, so can put a state that dispersion binds, as it does a large adsorbed molecule, far too high. This sort of step hasn't been checked against measurements on surfaces."], "members": [{"member": "Mo(110) with an adatom", "note": "[Mo with 4 CO] + CO → [Mo with 5 CO]. No carbonyl was checked against measurements, and these methods may all bind CO far too strongly. The hybrids bind two CO to gaseous CoCl₂, NiCl₂ and CuCl 24 to 59% more weakly than r²SCAN+rVV10 does. With 4 CO, a ligand lies over 0.3 Å nearer to a terrace atom than to the adatom, but still has a bond to both. The surface has reduced one CO or more, by their Bader charges. With 4 CO, a CO is bound side-on, by its O too. With 5 CO, a ligand lies over 0.3 Å nearer to a terrace atom than to the adatom, but still has a bond to both. With 5 CO, a CO is bound side-on, by its O too. By a learned potential, the surface with 5 CO on its Mo atom is metastable by about 0.3 eV.", "r²SCAN+rVV10": -1.56, "rev-vdW-DF2": -1.5, "RPBE": -1.14}, {"member": "Ru(0001) with an adatom", "note": "[Ru with 4 CO] + CO → [Ru with 5 CO]. No carbonyl was checked against measurements, and these methods may all bind CO far too strongly. The hybrids bind two CO to gaseous CoCl₂, NiCl₂ and CuCl 24 to 59% more weakly than r²SCAN+rVV10 does. With 4 CO, a CO is bound side-on, by its O too. With 5 CO, a CO is bound side-on, by its O too. By a learned potential, the surface with 5 CO on its Ru atom is metastable by about 1.0 eV. Its own record lists a doubt.", "r²SCAN+rVV10": -1.03, "rev-vdW-DF2": -0.95, "RPBE": -0.35}, {"member": "W(110) with an adatom", "note": "[W with 4 CO] + CO → [W with 5 CO]. No carbonyl was checked against measurements, and these methods may all bind CO far too strongly. The hybrids bind two CO to gaseous CoCl₂, NiCl₂ and CuCl 24 to 59% more weakly than r²SCAN+rVV10 does. With 4 CO, a ligand lies over 0.3 Å nearer to a terrace atom than to the adatom, but still has a bond to both. The surface has reduced one CO or more, by their Bader charges. With 4 CO, a CO is bound side-on, by its O too. With 5 CO, a ligand lies over 0.3 Å nearer to a terrace atom than to the adatom, but still has a bond to both. With 5 CO, a CO is bound side-on, by its O too. By a learned potential, the surface with 5 CO on its W atom is metastable by about 0.6 eV.", "r²SCAN+rVV10": -1.7, "rev-vdW-DF2": -1.6, "RPBE": -1.25}], "agreement": {"margin": 0.03, "all methods but RPBE": {"on_each_member's_sign": {"agree": 3, "disagree": 0}, "on_each_pair's_order": {"agree": 3, "disagree": 0}}, "all methods": {"on_each_member's_sign": {"agree": 3, "disagree": 0}, "on_each_pair's_order": {"agree": 3, "disagree": 0}}, "rev-vdW-DF2 against r²SCAN+rVV10": {"on_each_member's_sign": {"agree": 3, "disagree": 0}, "on_each_pair's_order": {"agree": 3, "disagree": 0}, "mean_difference": 0.08, "mean_absolute_difference_as_percent_of_the_mean_size": 5.6, "mean_absolute_difference_in_changes_between_members_as_percent_of_their_mean_size": 6.0}, "RPBE against r²SCAN+rVV10": {"on_each_member's_sign": {"agree": 3, "disagree": 0}, "on_each_pair's_order": {"agree": 3, "disagree": 0}, "mean_difference": 0.517, "mean_absolute_difference_as_percent_of_the_mean_size": 36.1, "mean_absolute_difference_in_changes_between_members_as_percent_of_their_mean_size": 38.8}}}, {"quantity": "the energy for the atom to leave with its ligands, in eV", "methods_and_checks": ["A model of a step in thermal atomic layer etching. Materials and reagents are varied systematically, so this pair needn't be a known or workable etch. Each value is the energy of its equation's right side less the left, so a large positive one is a very unfavourable step. What isn't in square brackets is a gas. Each gas is the one written molecule, though some would condense or form dimers, as those of Al and Ga do strongly. Plane-wave PAW DFT, with no zero-point terms. Learned potentials proposed the structures, r²SCAN+rVV10 converged them, and any other method is a single point on those. RPBE has no dispersion term, so can put a state that dispersion binds, as it does a large adsorbed molecule, far too high. This sort of step hasn't been checked against measurements on surfaces."], "members": [{"member": "Mo(110) with an adatom", "note": "[Mo with 5 CO] → [flat surface] + Mo(CO)₅. No carbonyl was checked against measurements, and these methods may all bind CO far too strongly. The hybrids bind two CO to gaseous CoCl₂, NiCl₂ and CuCl 24 to 59% more weakly than r²SCAN+rVV10 does. With 5 CO, a ligand lies over 0.3 Å nearer to a terrace atom than to the adatom, but still has a bond to both. The surface has reduced one CO or more, by their Bader charges. With 5 CO, a CO is bound side-on, by its O too. By a learned potential, the surface with 5 CO on its Mo atom is metastable by about 0.3 eV.", "r²SCAN+rVV10": 7.18, "rev-vdW-DF2": 6.54, "RPBE": 3.89}, {"member": "Ru(0001) with an adatom", "note": "[Ru with 5 CO] → [flat surface] + Ru(CO)₅. No carbonyl was checked against measurements, and these methods may all bind CO far too strongly. The hybrids bind two CO to gaseous CoCl₂, NiCl₂ and CuCl 24 to 59% more weakly than r²SCAN+rVV10 does. With 5 CO, a CO is bound side-on, by its O too. By a learned potential, the surface with 5 CO on its Ru atom is metastable by about 1.0 eV. Its own record lists a doubt.", "r²SCAN+rVV10": 3.51, "rev-vdW-DF2": 3.03, "RPBE": 0.95}, {"member": "W(110) with an adatom", "note": "[W with 5 CO] → [flat surface] + W(CO)₅. No carbonyl was checked against measurements, and these methods may all bind CO far too strongly. The hybrids bind two CO to gaseous CoCl₂, NiCl₂ and CuCl 24 to 59% more weakly than r²SCAN+rVV10 does. With 5 CO, a ligand lies over 0.3 Å nearer to a terrace atom than to the adatom, but still has a bond to both. The surface has reduced one CO or more, by their Bader charges. With 5 CO, a CO is bound side-on, by its O too. By a learned potential, the surface with 5 CO on its W atom is metastable by about 0.6 eV.", "r²SCAN+rVV10": 7.54, "rev-vdW-DF2": 6.92, "RPBE": 4.3}], "agreement": {"margin": 0.03, "all methods but RPBE": {"on_each_member's_sign": {"agree": 3, "disagree": 0}, "on_each_pair's_order": {"agree": 3, "disagree": 0}}, "all methods": {"on_each_member's_sign": {"agree": 3, "disagree": 0}, "on_each_pair's_order": {"agree": 3, "disagree": 0}}, "rev-vdW-DF2 against r²SCAN+rVV10": {"on_each_member's_sign": {"agree": 3, "disagree": 0}, "on_each_pair's_order": {"agree": 3, "disagree": 0}, "mean_difference": -0.58, "mean_absolute_difference_as_percent_of_the_mean_size": 9.5, "mean_absolute_difference_in_changes_between_members_as_percent_of_their_mean_size": 4.0}, "RPBE against r²SCAN+rVV10": {"on_each_member's_sign": {"agree": 3, "disagree": 0}, "on_each_pair's_order": {"agree": 3, "disagree": 0}, "mean_difference": -3.03, "mean_absolute_difference_as_percent_of_the_mean_size": 49.9, "mean_absolute_difference_in_changes_between_members_as_percent_of_their_mean_size": 18.1}}}, {"quantity": "the energy of the whole removal from this site, in eV", "methods_and_checks": ["A model of a step in thermal atomic layer etching. Materials and reagents are varied systematically, so this pair needn't be a known or workable etch. Each value is the energy of its equation's right side less the left, so a large positive one is a very unfavourable step. What isn't in square brackets is a gas. Each gas is the one written molecule, though some would condense or form dimers, as those of Al and Ga do strongly. Plane-wave PAW DFT, with no zero-point terms. Learned potentials proposed the structures, r²SCAN+rVV10 converged them, and any other method is a single point on those. RPBE has no dispersion term, so can put a state that dispersion binds, as it does a large adsorbed molecule, far too high. This sort of step hasn't been checked against measurements on surfaces."], "members": [{"member": "Mo(110) with an adatom", "note": "[surface] + 5 CO → [flat surface] + Mo(CO)₅. No carbonyl was checked against measurements, and these methods may all bind CO far too strongly. The hybrids bind two CO to gaseous CoCl₂, NiCl₂ and CuCl 24 to 59% more weakly than r²SCAN+rVV10 does.", "r²SCAN+rVV10": -4.35, "rev-vdW-DF2": -4.15, "RPBE": -3.82}, {"member": "Ru(0001) with an adatom", "note": "[surface] + 5 CO → [flat surface] + Ru(CO)₅. No carbonyl was checked against measurements, and these methods may all bind CO far too strongly. The hybrids bind two CO to gaseous CoCl₂, NiCl₂ and CuCl 24 to 59% more weakly than r²SCAN+rVV10 does. Its own record lists a doubt.", "r²SCAN+rVV10": -5.36, "rev-vdW-DF2": -5.15, "RPBE": -4.77}, {"member": "W(110) with an adatom", "note": "[surface] + 5 CO → [flat surface] + W(CO)₅. No carbonyl was checked against measurements, and these methods may all bind CO far too strongly. The hybrids bind two CO to gaseous CoCl₂, NiCl₂ and CuCl 24 to 59% more weakly than r²SCAN+rVV10 does.", "r²SCAN+rVV10": -4.13, "rev-vdW-DF2": -3.87, "RPBE": -3.57}], "agreement": {"margin": 0.03, "all methods but RPBE": {"on_each_member's_sign": {"agree": 3, "disagree": 0}, "on_each_pair's_order": {"agree": 3, "disagree": 0}}, "all methods": {"on_each_member's_sign": {"agree": 3, "disagree": 0}, "on_each_pair's_order": {"agree": 3, "disagree": 0}}, "rev-vdW-DF2 against r²SCAN+rVV10": {"on_each_member's_sign": {"agree": 3, "disagree": 0}, "on_each_pair's_order": {"agree": 3, "disagree": 0}, "mean_difference": 0.223, "mean_absolute_difference_as_percent_of_the_mean_size": 4.8, "mean_absolute_difference_in_changes_between_members_as_percent_of_their_mean_size": 4.9}, "RPBE against r²SCAN+rVV10": {"on_each_member's_sign": {"agree": 3, "disagree": 0}, "on_each_pair's_order": {"agree": 3, "disagree": 0}, "mean_difference": 0.56, "mean_absolute_difference_as_percent_of_the_mean_size": 12.1, "mean_absolute_difference_in_changes_between_members_as_percent_of_their_mean_size": 4.9}}}, {"quantity": "the energy of the whole removal from the bulk crystal, in eV", "methods_and_checks": ["A model of a step in thermal atomic layer etching. Materials and reagents are varied systematically, so this pair needn't be a known or workable etch. Each value is the energy of its equation's right side less the left, so a large positive one is a very unfavourable step. What isn't in square brackets is a gas. Each gas is the one written molecule, though some would condense or form dimers, as those of Al and Ga do strongly. Plane-wave PAW DFT, with no zero-point terms. Learned potentials proposed the structures, r²SCAN+rVV10 converged them, and any other method is a single point on those. RPBE has no dispersion term, so can put a state that dispersion binds, as it does a large adsorbed molecule, far too high. This sort of step hasn't been checked against measurements on surfaces."], "members": [{"member": "Mo(110) with an adatom", "note": "[Mo's share of the crystal] + 5 CO → Mo(CO)₅. No carbonyl was checked against measurements, and these methods may all bind CO far too strongly. The hybrids bind two CO to gaseous CoCl₂, NiCl₂ and CuCl 24 to 59% more weakly than r²SCAN+rVV10 does. It doesn't depend on the face.", "r²SCAN+rVV10": -3.41, "rev-vdW-DF2": -3.27, "RPBE": -3.05}, {"member": "Ru(0001) with an adatom", "note": "[Ru's share of the crystal] + 5 CO → Ru(CO)₅. No carbonyl was checked against measurements, and these methods may all bind CO far too strongly. The hybrids bind two CO to gaseous CoCl₂, NiCl₂ and CuCl 24 to 59% more weakly than r²SCAN+rVV10 does. It doesn't depend on the face. Its own record lists a doubt.", "r²SCAN+rVV10": -3.63, "rev-vdW-DF2": -3.42, "RPBE": -3.18}, {"member": "W(110) with an adatom", "note": "[W's share of the crystal] + 5 CO → W(CO)₅. No carbonyl was checked against measurements, and these methods may all bind CO far too strongly. The hybrids bind two CO to gaseous CoCl₂, NiCl₂ and CuCl 24 to 59% more weakly than r²SCAN+rVV10 does. It doesn't depend on the face.", "r²SCAN+rVV10": -2.94, "rev-vdW-DF2": -2.89, "RPBE": -2.63}], "agreement": {"margin": 0.03, "all methods but RPBE": {"on_each_member's_sign": {"agree": 3, "disagree": 0}, "on_each_pair's_order": {"agree": 3, "disagree": 0}}, "all methods": {"on_each_member's_sign": {"agree": 3, "disagree": 0}, "on_each_pair's_order": {"agree": 3, "disagree": 0}}, "rev-vdW-DF2 against r²SCAN+rVV10": {"on_each_member's_sign": {"agree": 3, "disagree": 0}, "on_each_pair's_order": {"agree": 3, "disagree": 0}, "mean_difference": 0.133, "mean_absolute_difference_as_percent_of_the_mean_size": 4.0, "mean_absolute_difference_in_changes_between_members_as_percent_of_their_mean_size": 23.2}, "RPBE against r²SCAN+rVV10": {"on_each_member's_sign": {"agree": 3, "disagree": 0}, "on_each_pair's_order": {"agree": 3, "disagree": 0}, "mean_difference": 0.373, "mean_absolute_difference_as_percent_of_the_mean_size": 11.2, "mean_absolute_difference_in_changes_between_members_as_percent_of_their_mean_size": 20.3}}}]}